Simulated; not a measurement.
{"subject": "Segregation of Zr to the Σ7 (321)[-111] symmetric tilt boundary of Cu (fcc)", "series": ["Guests at the Σ7 (321)[-111] symmetric tilt boundary of Cu (fcc), in which the guest changes", "Zr at the grain boundaries of Cu (fcc), in which the boundary changes", "Zr at the Σ7 (321)[-111] symmetric tilt boundary of fcc metals, in which the host changes"], "method": "Plane-wave PAW r²SCAN, at a cutoff of 450 eV, with no spin–orbit coupling, zero-point energy or entropy. The periodic cell has 200 sites and one guest for every 0.96 nm² of the boundary, 9.1 Å from its images. Its size is fixed, and its second boundary, whose atoms are held, is 12.2 Å away. The learned potential PET-MAD proposed forms at the boundary from 30 starts. r²SCAN relaxed 7 of those forms, mostly the likeliest to be lowest. The perfect crystal, in a cell of 108 sites, was searched likewise. The starts had the guest both on sites and in holes, and an atom that it replaces goes to the perfect crystal. A guest beside a vacancy wasn't tried, and a large one may lie lower there. Relaxations ran to 0.015 eV/Å, looser than the program's default, on 4 k-points with a Gaussian smearing of 0.25 eV. Each energy is a single point on 26 k-points, at a smearing of 0.15 eV, with a search for lower electronic states, extrapolated to no smearing. In those the program solves a few k-points and interpolates to the rest, which isn't its default, and the search's trials take a coarser mesh. The other cells' meshes are about as dense. The other methods are such single points on r²SCAN's lowest structures, scaled to their own volume of Cu: PBEsol (360 eV, lengths × 0.9964) and RPBE (360 eV, lengths × 1.0269). Neighbours are an element's atoms up to 1.25 times as far as its nearest. A segregation energy is a form's energy less that of the guest's lowest form in the perfect crystal, so a negative one means that the boundary binds it. Whether the guest would dissolve or precipitate isn't tested.", "known_errors": "In our tests on 14 cases in metals, twice the area moved the lowest segregation energy by 0.04 eV on average (6% of the mean size, and at most 0.20 eV), and the change in the work of separation by 0.05 eV on average (5% of the mean size, and at most 0.39 eV). Harder searches on other potentials found a form over 0.05 eV lower, in the bulk or at the boundary, in none of 40 random cases, and on the faces in 1 of 40.", "lab_check": "This sort missed its lab check, of segregation energies in metals. Differences between guests' enthalpies in one metal were off by 0.43 eV, or 139% of their measured size. The median of three of our higher-energy boundaries stood for a polycrystal. Ours is the lowest site's energy at 0 K, while a measurement is made hot, and averages over many sites.", "clean_boundary": {"method": "r²SCAN", "crystal": "fcc", "sigma": 7, "disorientation_deg": 38.21, "energy_J_m2": 0.951, "excess_volume_A": 0.25, "work_of_separation_J_m2": 2.79, "roomiest_hole_radius_A": 1.97, "roomiest_hole_radius_in_the_bulk_A": 1.79, "repeat_in_coincidence_cells": 1, "found_by": "A search of 1,609 trials on interatomic potentials, ranked by the learned PET-MAD, varied the grains' slide, the boundary's number of atoms and its repeat, at the crystal's composition. r²SCAN relaxed the lowest candidates, and this is the lowest of those that ended soundly, or the simplest that ties with it."}, "in_the_perfect_crystal": [{"form": "in place of Cu", "r²SCAN": {"site_without_the_guest": {"neighbours": "12 Cu at a mean 2.53 Å", "Voronoi_volume_A3": 11.4}, "guest_to_neighbours_A": {"Cu": [2.63, 2.63, 2.63, 2.63, 2.63, 2.63, 2.63, 2.63, 2.63, 2.63, 2.63, 2.63]}, "guest_Voronoi_volume_A3": 12.9, "largest_move_of_the_host_A": 0.11, "guest_Bader_charge_e": 1.51}}], "at_the_boundary": [{"form": "in place of Cu, 0.8 Å from the plane (the roomiest site)", "such_places_per_nm2": 4.18, "r²SCAN": {"site_without_the_guest": {"neighbours": "12 Cu at a mean 2.64 Å", "Voronoi_volume_A3": 13.2}, "guest_to_neighbours_A": {"Cu": [2.62, 2.65, 2.69, 2.7, 2.71, 2.74, 2.74, 2.74, 2.75, 2.96, 2.98, 3.01, 3.02, 3.16]}, "guest_Voronoi_volume_A3": 14.8, "largest_move_of_the_host_A": 0.24, "guest_Bader_charge_e": 1.62, "segregation_energy_eV": -1.26}}, {"form": "in place of Cu, 1.1 Å from the plane", "such_places_per_nm2": 4.18, "r²SCAN": {"site_without_the_guest": {"neighbours": "11 Cu at a mean 2.56 Å", "Voronoi_volume_A3": 12.2}, "guest_off_that_site_A": 0.45, "guest_to_neighbours_A": {"Cu": [2.57, 2.6, 2.66, 2.67, 2.68, 2.72, 2.74, 2.84, 2.85, 2.87, 2.98, 3.08, 3.09, 3.17]}, "guest_Voronoi_volume_A3": 14.7, "largest_move_of_the_host_A": 0.46, "guest_Bader_charge_e": 1.61, "segregation_energy_eV": -0.85}}, {"form": "in place of Cu, 1.6 Å from the plane", "such_places_per_nm2": 4.18, "r²SCAN": {"site_without_the_guest": {"neighbours": "11 Cu at a mean 2.52 Å", "Voronoi_volume_A3": 11.9}, "guest_off_that_site_A": 0.68, "guest_to_neighbours_A": {"Cu": [2.62, 2.64, 2.7, 2.71, 2.71, 2.71, 2.73, 2.74, 2.83, 2.98, 2.99, 2.99, 3.06, 3.17, 3.18]}, "guest_Voronoi_volume_A3": 14.9, "largest_move_of_the_host_A": 1.03, "guest_Bader_charge_e": 1.61, "segregation_energy_eV": -0.78}}, {"form": "in place of Cu, 1.8 Å from the plane", "such_places_per_nm2": 4.18, "r²SCAN": {"site_without_the_guest": {"neighbours": "12 Cu at a mean 2.59 Å", "Voronoi_volume_A3": 12.4}, "guest_to_neighbours_A": {"Cu": [2.58, 2.59, 2.62, 2.65, 2.68, 2.68, 2.71, 2.74, 2.75, 2.76, 2.79, 2.83, 3.05, 3.22]}, "guest_Voronoi_volume_A3": 13.9, "largest_move_of_the_host_A": 0.18, "guest_Bader_charge_e": 1.56, "segregation_energy_eV": -0.76}}, {"form": "in place of Cu, 0.5 Å from the plane", "such_places_per_nm2": 4.18, "r²SCAN": {"site_without_the_guest": {"neighbours": "12 Cu at a mean 2.59 Å", "Voronoi_volume_A3": 12.3}, "guest_to_neighbours_A": {"Cu": [2.58, 2.61, 2.63, 2.67, 2.69, 2.7, 2.7, 2.73, 2.74, 2.76, 2.79, 2.84]}, "guest_Voronoi_volume_A3": 14.2, "largest_move_of_the_host_A": 0.2, "guest_Bader_charge_e": 1.55, "segregation_energy_eV": -0.71}}, {"form": "in place of Cu, 3.0 Å from the plane", "such_places_per_nm2": 4.18, "r²SCAN": {"site_without_the_guest": {"neighbours": "12 Cu at a mean 2.55 Å", "Voronoi_volume_A3": 11.7}, "guest_to_neighbours_A": {"Cu": [2.56, 2.58, 2.62, 2.65, 2.67, 2.7, 2.7, 2.7, 2.72, 2.78, 2.8, 2.91, 2.98]}, "guest_Voronoi_volume_A3": 13.7, "largest_move_of_the_host_A": 0.48, "guest_Bader_charge_e": 1.55, "segregation_energy_eV": -0.5}}, {"form": "in place of Cu, 0.4 Å from the plane (the tightest site)", "such_places_per_nm2": 4.18, "r²SCAN": {"site_without_the_guest": {"neighbours": "10 Cu at a mean 2.47 Å", "Voronoi_volume_A3": 11.3}, "guest_to_neighbours_A": {"Cu": [2.44, 2.54, 2.54, 2.6, 2.61, 2.63, 2.64, 2.69, 2.77, 2.84]}, "guest_Voronoi_volume_A3": 13.9, "largest_move_of_the_host_A": 0.38, "guest_Bader_charge_e": 1.48, "segregation_energy_eV": 0.27}}], "lowest_form": {"segregation_energy_eV": {"r²SCAN": -1.26, "PBEsol": -1.25, "RPBE": -1.03}, "agreement": "The methods agree on the sign. In r²SCAN, PBEsol and RPBE the boundary binds the guest. They span 0.23 eV, or 18% of the largest."}, "cohesion": {"method": "The cell is parted at the weakest cut that was found for the clean boundary (others may be as weak) by 13 Å of vacuum, with a dipole correction, and relaxed. The change in the work of separation is the guest's energy on the faces less that in its lowest form at the boundary (Rice and Wang's measure), so a positive one strengthens it and a negative one embrittles it. This is ideal brittle parting, with no plasticity, and it matters only as far as the guest gathers there. r²SCAN relaxed 3 of the potential's forms on the faces.", "lab_check": "This sort passed its lab check, of the sign of a guest's effect on cohesion in metals. Most of those measurements are loose, and the size of the change is unchecked.", "with_the_guest_in_its_lowest_form_on_or_just_under_either_face": {"form": "in place of Cu, 2.1 Å beneath the outermost plane of a face", "r²SCAN": {"site_without_the_guest": {"neighbours": "12 Cu at a mean 2.52 Å", "Voronoi_volume_A3": 11.3}, "guest_to_neighbours_A": {"Cu": [2.51, 2.61, 2.61, 2.64, 2.65, 2.66, 2.66, 2.67, 2.68, 2.69, 2.69, 2.72]}, "guest_Voronoi_volume_A3": 13.1, "largest_move_of_the_host_A": 0.35, "guest_Bader_charge_e": 1.53, "change_in_work_function_eV": -0.06, "segregation_energy_eV": -0.47}, "change_in_work_of_separation_eV_per_guest": {"r²SCAN": 0.79, "PBEsol": 0.79, "RPBE": 0.59}, "at_this_coverage": {"r²SCAN": {"J_m2": 0.13, "percent_of_the_clean_work": 4.7}}, "agreement": "The methods agree on the sign. In r²SCAN, PBEsol and RPBE it raises the work of separation of the boundary. They span 0.20 eV, or 25% of the largest."}, "with_the_guest_left_where_that_cut_finds_it": {"form": "in place of Cu, 0.4 Å beneath the outermost plane of a face, though open to the vacuum", "r²SCAN": {"site_without_the_guest": {"neighbours": "9 Cu at a mean 2.51 Å"}, "guest_off_that_site_A": 0.47, "guest_to_neighbours_A": {"Cu": [2.62, 2.63, 2.64, 2.64, 2.67, 2.67, 2.86, 2.89, 2.9, 3.25]}, "largest_move_of_the_host_A": 0.13, "guest_Bader_charge_e": 1.48, "change_in_work_function_eV": -0.12, "segregation_energy_eV": -0.46}, "change_in_work_of_separation_eV_per_guest": {"r²SCAN": 0.81, "PBEsol": 0.84, "RPBE": 0.93}, "at_this_coverage": {"r²SCAN": {"J_m2": 0.14, "percent_of_the_clean_work": 4.9}}, "agreement": "The methods agree on the sign. In r²SCAN, PBEsol and RPBE it raises the work of this parting, which isn't the easiest. They span 0.12 eV, or 13% of the largest."}}, "structure": {"about": "The lowest form at the boundary, relaxed in r²SCAN, in Å, from the guest outwards. The boundary is normal to z.", "cell": [[8.258, -3.862, 0.0], [8.258, 7.724, 0.0], [0.0, 0.0, 24.392]], "atoms": "Zr 0.00 0.00 0.00; Cu -2.30 -1.24 0.11; Cu -2.29 1.32 0.07; Cu 1.80 0.94 1.77; Cu -0.18 -2.69 0.08; Cu -0.12 2.46 -1.14; Cu 1.84 -1.58 1.27; Cu -0.30 2.42 1.25; Cu 2.02 0.96 -1.58; Cu 1.98 -1.55 -1.13; Cu -0.10 -1.73 -2.40; Cu -2.15 -0.34 -2.04; Cu -0.07 0.73 -2.92; Cu -0.36 -1.71 2.46; Cu -0.34 0.74 3.05; Cu -2.39 -0.31 2.22; Cu 1.97 2.62 0.13; Cu -2.18 2.13 -2.38; Cu -2.17 -2.93 -1.53; Cu 1.68 -0.68 3.60; Cu 1.98 -0.67 -3.45; Cu -2.44 2.17 2.47; Cu 4.00 -1.14 0.13; Cu -2.44 -3.00 1.64; Cu 4.01 1.29 0.05; Cu -2.03 3.86 -0.16; Cu 3.80 -0.30 2.26; Cu 1.71 3.56 2.24; Cu 2.00 3.54 -2.04; Cu -4.22 0.91 -1.49; Cu 4.07 -0.32 -2.05; Cu -0.08 -4.18 -2.04; Cu -4.32 -1.53 -1.14; Cu -0.08 3.21 -3.47; Cu 1.71 -3.16 3.09; Cu -0.37 -4.17 2.25; Cu 1.99 -3.17 -2.94; Cu 2.00 1.84 -3.91; Cu 1.70 1.85 4.06; Cu -4.45 0.84 1.58; Cu -0.39 3.20 3.61; Cu -2.14 -2.03 -3.89; Cu -2.13 0.47 -4.37; Cu -4.47 -1.58 1.25; Cu -0.08 -0.92 -4.84; Cu 3.80 2.20 2.49; Cu -0.39 -0.91 4.96; Cu -0.36 4.78 1.70; Cu -0.10 4.85 -1.56; Cu -2.42 -2.03 4.01; Cu -0.07 -5.10 0.14; Cu -2.43 0.49 4.52; Cu 4.05 2.16 -2.41; Cu -4.22 -0.66 -3.46; Cu -0.07 -3.39 -4.38; Cu -0.06 1.55 -5.33; Cu 4.15 3.84 -0.17; Cu -0.37 -3.37 4.54; Cu -0.38 1.56 5.48; Cu -4.51 -0.66 3.57; Cu 3.76 -2.04 3.99; Cu 3.75 0.50 4.53; Cu 4.05 0.48 -4.37; Cu -4.20 1.82 -3.87; Cu -4.20 -3.15 -2.94; Cu -2.14 2.93 -4.83; Cu -2.14 -4.52 -3.46; Cu 2.00 -2.32 -5.32; Cu 2.00 0.18 -5.82; Cu 1.69 -2.30 5.47; Cu -6.18 -0.05 -0.17; Cu 1.67 0.19 5.96; Cu -2.44 -4.52 3.61; Cu -2.46 2.95 4.97; Cu -4.49 -3.13 3.10; Cu 5.91 2.31 1.24; Cu 1.99 4.34 -4.39; Cu 1.69 4.36 4.54; Cu 6.08 2.36 -1.12; Cu 5.84 0.73 3.10; Cu -2.12 -1.20 -6.27; Cu 6.12 0.71 -2.93; Cu -6.34 -2.64 0.05; Cu 3.75 2.96 4.98; Cu -0.08 5.70 -3.91; Cu -2.45 -1.18 6.40; Cu 4.06 2.94 -4.85; Cu -6.33 -1.72 -2.42; Cu -0.07 4.04 -5.84; Cu 2.01 2.67 -6.28; Cu 1.67 2.68 6.41; Cu -4.19 -2.32 -5.33; Cu -4.19 0.18 -5.82; Cu -2.13 1.29 -6.75; Cu -2.13 -3.68 -5.83; Cu -0.39 4.05 5.97; Cu -0.06 -2.57 -6.75; Cu -6.58 -1.69 2.47; Cu -0.04 -0.10 -7.26; Cu -0.40 -2.55 6.89; Cu -0.40 -0.08 7.38; Cu -2.45 -3.67 5.96; Cu -2.46 1.31 6.89; Cu -4.51 -2.29 5.48; Cu -4.51 0.19 5.94; Cu 3.74 -1.18 6.39; Cu 4.07 -1.20 -6.26; Cu 3.73 1.31 6.90; Cu -6.27 -0.92 -4.85; Cu 4.06 1.29 -6.75; Cu -0.05 2.35 -7.69; Cu -0.06 -5.06 -6.28; Cu 2.02 -1.51 -7.69; Cu 5.81 1.56 5.48; Cu 1.66 -1.47 7.84; Cu -0.39 -5.05 6.41; Cu -0.41 2.38 7.85; Cu 6.13 1.54 -5.33; Cu -6.58 -0.91 4.97; Cu -2.11 3.76 -7.26; Cu 2.00 1.02 -8.22; Cu 1.67 -3.94 7.38; Cu 1.65 1.03 8.34; Cu -4.18 -1.51 -7.69; Cu -2.09 -0.35 -8.63; Cu -2.12 -2.84 -8.22; Cu 7.89 1.84 4.04; Cu 3.73 3.79 7.38; Cu -2.47 -0.34 8.76; Cu -2.47 -2.82 8.33; Cu 4.09 3.76 -7.26; Cu -4.53 -1.47 7.84; Cu -4.19 1.02 -8.22; Cu -0.04 -1.75 -9.14; Cu 5.80 -0.08 7.38; Cu -0.42 -1.71 9.29; Cu 3.72 -0.34 8.76; Cu -4.54 1.04 8.33; Cu 2.04 3.52 -8.63; Cu -6.25 -2.57 -6.76; Cu 4.10 -0.35 -8.63; Cu -0.06 4.88 -8.23; Cu -6.23 -0.10 -7.26; Cu 1.66 3.53 8.76; Cu -0.02 -4.21 -8.63; Cu -2.10 2.12 -9.14; Cu -0.41 4.90 8.34; Cu -0.40 -4.20 8.76; Cu -0.04 0.66 -9.80; Cu -2.49 2.16 9.29; Cu -0.40 0.73 9.83; Cu -6.59 -2.55 6.90; Cu 5.79 2.39 7.85; Cu 6.14 2.35 -7.69; Cu 2.03 -0.73 -9.97; Cu 3.71 2.16 9.29; Cu 4.09 2.12 -9.14; Cu 1.63 -0.67 10.17; Cu 1.66 -3.13 9.82; Cu -0.04 3.14 -9.97; Cu 2.03 -3.20 -9.80; Cu -0.44 3.20 10.17; Cu -4.17 -0.73 -9.97; Cu -2.10 -1.87 -10.58; Cu 2.03 1.99 -10.58; Cu 1.64 1.93 10.70; Cu -4.16 -3.20 -9.80; Cu -2.49 -1.93 10.70; Cu -4.57 -0.66 10.17; Cu -2.10 -4.59 -9.97; Cu -6.23 -1.74 -9.14; Cu -2.24 0.53 -10.97; Cu -4.53 -3.13 9.83; Cu -2.50 0.51 11.08; Cu -2.50 -4.53 10.17; Cu 5.79 0.73 9.82; Cu -0.17 -3.33 -10.97; Cu 3.70 -1.93 10.70; Cu 4.09 -1.87 -10.58; Cu -6.62 -1.71 9.29; Cu -0.43 -3.35 11.08; Cu 6.16 0.66 -9.80; Cu 3.96 0.53 -10.97; Cu 3.70 0.51 11.08; Cu 1.89 4.39 -10.97; Cu -0.55 -0.95 11.95; Cu 1.63 4.38 11.08; Cu -0.04 -5.73 -10.58; Cu 1.59 0.20 -12.04; Cu -0.39 1.62 -12.16; Cu 1.67 -2.24 -12.16; Cu -2.61 2.91 11.95; Cu -0.47 4.06 -12.04; Cu 3.58 2.91 11.95; Cu -2.53 -3.66 -12.04; Cu -4.60 0.20 -12.04; Cu -4.52 -2.24 -12.16; Cu 7.83 1.93 10.70; Cu 5.80 1.62 -12.16; Cu -6.74 -0.95 11.95"}, "run_times": ["relaxations with the learned potential PET-MAD, which propose the guest's sites, 3 runs (108 to 200 atoms): 88 to 391 s each on 16 vCPUs (AMD EPYC).", "r²SCAN relaxation, 4 runs (108 to 109 atoms): 95 to 267 s each on 8 vCPUs (AMD EPYC).", "r²SCAN single point, with a search for lower electronic states, in the DFT code, 2 runs (108 atoms): 354 to 514 s each on 16 vCPUs (AMD EPYC).", "PBEsol stresses of the perfect crystal, for its lattice, in the DFT code (1 atoms): 4 s on 16 vCPUs (AMD EPYC).", "PBEsol single point, with a search for lower electronic states, in the DFT code, 2 runs (108 atoms): 319 to 585 s each on 8 vCPUs (AMD EPYC).", "RPBE stresses of the perfect crystal, for its lattice, in the DFT code (1 atoms): 5 s on 16 vCPUs (AMD EPYC).", "RPBE single point, with a search for lower electronic states, in the DFT code, 2 runs (108 atoms): 466 to 680 s each on 8 vCPUs (AMD EPYC, Intel Xeon).", "r²SCAN relaxation, 18 runs (200 atoms): 145 to 1,270 s each on 16 vCPUs (AMD EPYC, AMD EPYC 9755, Intel Xeon).", "r²SCAN single point, with a search for lower electronic states, in the DFT code, 2 runs (200 atoms): 68 to 103 s each on one H200.", "r²SCAN single point, with a search for lower electronic states, in the DFT code, 9 runs (200 atoms): 67 to 130 s each on one H100.", "PBEsol single point, with a search for lower electronic states, in the DFT code (200 atoms): 792 s on 16 vCPUs (Intel Xeon).", "PBEsol single point, with a search for lower electronic states, in the DFT code, 2 runs (200 atoms): 28 to 39 s each on one H200.", "RPBE single point, with a search for lower electronic states, in the DFT code (200 atoms): 773 s on 16 vCPUs (AMD EPYC).", "RPBE single point, with a search for lower electronic states, in the DFT code, 2 runs (200 atoms): 29 to 41 s each on one H200.", "PBEsol single point, with a search for lower electronic states, in the DFT code, 2 runs (200 atoms): 42 to 46 s each on one H100.", "RPBE single point, with a search for lower electronic states, in the DFT code, 2 runs (200 atoms): 49 to 52 s each on one H100."]}